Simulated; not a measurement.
{"property": "nucleation of a metal on a surface: a small cluster, flat against heaped", "metal": "Al", "atoms": 3, "substrate": "bare TiN(100)", "series": ["Al clusters on bare TiN(100), by the number of atoms", "Clusters of 3 atoms on bare TiN(100), by the metal", "Clusters of 3 Al atoms, by the substrate"], "slab": "The slab was cut from the bulk crystal, with 4 atomic layers. The lowest 2 are held at the bulk's places. Its cell has 104 atoms. ", "method": "Plane-wave PAW DFT, with a dipole correction, a 3×3 k-mesh and 0.15 eV of Gaussian smearing, from which the energies are extrapolated to none. r²SCAN+rVV10 (cutoff 510 eV) chose the structures. RPBE (510 eV) and PBEsol (510 eV) relaxed those again wherever they give a value, with no wider search. All are on r²SCAN+rVV10's lattice. In the DFT code each final energy had a search for lower electronic states with collinear spins, which doesn't try every magnetic order. There is no spin–orbit, zero-point or thermal term, and no vibrations were calculated. The free atom is in each method's lowest state, which needn't be the real atom's.", "search": "The learned potentials PET-MAD-S v1.6.0 and PET-OMat-S v1.0.0 (with D3) and a third one relaxed 370 random, grown and altered starts, and any that split or came within 4.3 Å of its periodic image was dropped. r²SCAN+rVV10 at 450 eV on a 2×2 k-mesh shifted off Γ began to relax 11 of their low structures, and went on with 5, of which 4 had the full settings. A potential also chose some of the relaxations' steps, but every structure here ends on DFT's own forces (at most 0.06 eV/Å, or 0.08 in the other relaxed methods).", "definitions": "A cluster is heaped if an atom sits on top of others, or stands over 1.2 Å above one and clearly further from the slab, so an upright one counts. Any other is called flat, and can be tilted, puckered or even three-dimensional. Either may be a saddle. One under which a bond of the slab has parted counts apart, as reacted. Reactions, alloying and defects weren't searched for. But for their difference, the energies are of the lower of flat and heaped, and a positive binding is a gain.", "known_errors": "This method missed our own marks against measurements. In r²SCAN+rVV10, dimers' binding on metals had a median error of 47% (0.09 eV; always guessing the measured median gives 34%), too strong in 6 of 14, with the right sign in 10 of 11 changes over 0.1 eV. Lone atoms' binding, nearly all on metals, had a median error of 26% (0.53 eV; always guessing the measured median gives 15%), too strong in 21 of 26, with the right sign in 48 of 62 changes over 0.1 eV. Whether the flat cluster of six is the lower gave the observed wetting in 50 of 59 pairs, and wrongly said 'wets' in 9 and 'does not wet' in 0, while guessing that metals alone are wetted gets 50. No nitride, silica or passivated face was among these. A search of twice the effort from another seed, on 25 random pairs of this sort, ended over 0.1 eV lower for 8 of 129 structures and as much higher for 1 (by at most 1.2 eV, or 11% of that one's binding against free atoms). It found 6 forms that the first hadn't, and missed 3. With a denser mesh (and a metal one layer thicker) or a wider sheet, the binding per atom of 12 clusters of four against free atoms moved by at most 0.09 eV (2%). Heaped less flat moved by at most 0.11 eV (10% of its mean size), but for one case whose new search missed the lowest heap, by 2.0 eV.", "energies_eV": {"heaped less flat, for the whole cluster (positive if flat is lower)": {"r²SCAN+rVV10": 1.17, "RPBE": 0.72, "PBEsol": 1.05}, "binding per atom, against lone adatoms": {"r²SCAN+rVV10": 0.45, "RPBE": 0.45, "PBEsol": 0.49}, "binding of the last atom, against a lone adatom": {"r²SCAN+rVV10": 0.55, "RPBE": 0.57, "PBEsol": 0.64}, "energy per atom over the bulk metal": {"r²SCAN+rVV10": 0.44, "RPBE": 0.61, "PBEsol": 0.51}, "binding per atom, against free atoms": {"r²SCAN+rVV10": 3.3, "RPBE": 2.55, "PBEsol": 3.3}}, "agreement_on_the_sign": {"heaped less flat, for the whole cluster (positive if flat is lower)": "all 3 methods agree", "binding per atom, against lone adatoms": "all 3 methods agree"}, "structures_in_r²SCAN+rVV10": {"surface_cell_ang": [[10.77, 0.0], [0.0, 10.77]], "flat": {"shape": "planar", "raised_atoms": 0, "distances_between_neighbours_ang": [2.8, 2.8], "each_atom's_nearest_in_the_slab_ang": ["N 1.94", "N 1.95", "N 1.95"], "heights_over_the_clean_slab's_highest_atom_but_H_ang": [1.87, 1.89, 1.89], "largest_move_of_a_slab_atom_but_H_ang": 0.12, "bader_charge_e": 1.09, "atoms'_Hirshfeld_moments_muB": [0.0, 0.0, 0.0], "moment_of_the_cell_muB": 0.0, "work_function_eV": 4.0, "binding_within_the_cluster_lifted_off_and_frozen_eV": 3.51, "binding_of_that_frozen_cluster_to_the_slab_eV": 6.39, "distance_to_its_periodic_image_ang": 6.7, "atoms_from_its_middle_ang": ["Al 1.22 0.25 -0.01", "Al -0.20 -2.16 0.01", "Al -1.02 1.92 0.01"], "nearest_slab_atoms_ang": ["N 1.41 0.28 -1.95", "N -1.05 1.94 -1.94", "N -0.22 -2.19 -1.94", "Ti -0.75 -0.15 -1.99", "Ti 1.93 -1.84 -1.96", "Ti 1.07 2.44 -1.96", "Ti -1.48 4.04 -1.97", "Ti 0.20 -4.31 -1.96", "Ti -2.35 -2.64 -1.97", "Ti -3.19 1.53 -1.97", "Ti 3.55 0.71 -1.98"]}, "heaped": {"shape": "planar", "raised_atoms": 1, "distances_between_neighbours_ang": [2.6, 2.6, 2.84], "each_atom's_nearest_in_the_slab_ang": ["N 4.34", "N 1.91", "N 1.91"], "heights_over_the_clean_slab's_highest_atom_but_H_ang": [4.03, 1.86, 1.86], "largest_move_of_a_slab_atom_but_H_ang": 0.13, "bader_charge_e": 0.83, "atoms'_Hirshfeld_moments_muB": [0.0, 0.0, 0.0], "moment_of_the_cell_muB": 0.0, "work_function_eV": 3.79, "binding_within_the_cluster_lifted_off_and_frozen_eV": 4.07, "binding_of_that_frozen_cluster_to_the_slab_eV": 4.66, "distance_to_its_periodic_image_ang": 8.6, "atoms_from_its_middle_ang": ["Al 0.01 0.01 1.45", "Al 1.18 -0.79 -0.72", "Al -1.18 0.79 -0.72"], "nearest_slab_atoms_ang": ["N -1.23 0.81 -2.64", "N 1.23 -0.82 -2.64", "Ti 0.89 1.33 -2.67", "Ti -0.90 -1.34 -2.67", "Ti 1.67 -2.96 -2.69", "Ti -1.68 2.96 -2.69", "Ti -3.39 0.41 -2.70", "Ti 3.38 -0.42 -2.70"]}}, "lone_adatom": {"binding_against_the_free_atom_eV": {"r²SCAN+rVV10": 2.85, "RPBE": 2.09, "PBEsol": 2.81}, "in_r²SCAN+rVV10": {"each_atom's_nearest_in_the_slab_ang": ["N 1.91"], "heights_over_the_clean_slab's_highest_atom_but_H_ang": [1.85], "largest_move_of_a_slab_atom_but_H_ang": 0.09, "bader_charge_e": 0.39, "atoms'_Hirshfeld_moments_muB": [0.0], "moment_of_the_cell_muB": 0.0, "work_function_eV": 3.47}}, "free_atom's_unpaired_electrons": {"r²SCAN+rVV10": 1.0, "RPBE": 1.0, "PBEsol": 1.0}, "bulk_metal_cohesive_energy_eV": {"r²SCAN+rVV10": 3.74, "RPBE": 3.16, "PBEsol": 3.81}, "clean_slab_in_r²SCAN+rVV10": {"work_function_eV": 2.77}, "other_runs": "Those of the lone adatom, the clean slab and the other references are in this pair's record of two atoms, and each smaller cluster's in its own.", "run_times": ["relaxations with a learned potential, and not DFT, 3 runs (107 atoms): 1 to 14 s each on one shared H100.", "search for a cluster's structures on the learned potential PET-MAD-S v1.6.0 (107 atoms): 275 s on 8 vCPUs (Intel Xeon).", "search for a cluster's structures on the learned potential PET-OMat-S v1.0.0 (107 atoms): 222 s on 8 vCPUs (Intel Xeon).", "r²SCAN+rVV10 points of a first look at a cluster, in the DFT code, 3 runs (107 atoms): 75 to 133 s each on 8 vCPUs (AMD EPYC, Intel Xeon).", "r²SCAN+rVV10 points of a first look at a cluster (first steps chosen on PET-OMat-S v1.0.0, corrected to them), in the DFT code, 5 runs (107 atoms): 76 to 142 s each on 8 vCPUs (AMD EPYC, Intel Xeon).", "r²SCAN+rVV10 points of a first look at a cluster (first steps chosen on PET-MAD-S v1.6.0, corrected to them), in the DFT code, 3 runs (107 atoms): 97 to 118 s each on 8 vCPUs (AMD EPYC).", "r²SCAN+rVV10 points that relax a cluster (first steps chosen on PET-OMat-S v1.0.0, corrected to them), in the DFT code (107 atoms): 264 s on 8 vCPUs (Intel Xeon).", "r²SCAN+rVV10 points that relax a cluster, with the search for lower states (first steps chosen on PET-OMat-S v1.0.0, corrected to them), in the DFT code, 2 runs (107 atoms): 390 to 792 s each on 32 vCPUs (AMD EPYC).", "r²SCAN+rVV10 points that relax a cluster, with the search for lower states (first steps chosen on PET-MAD-S v1.6.0, corrected to them), in the DFT code (107 atoms): 769 s on 32 vCPUs (AMD EPYC).", "r²SCAN+rVV10 points that relax a cluster, with the search for lower states, in the DFT code (107 atoms): 564 s on 32 vCPUs (Intel Xeon).", "RPBE points that relax a cluster, with the search for lower states (first steps chosen on PET-MAD-S v1.6.0, corrected to them), in the DFT code (107 atoms): 248 s on 32 vCPUs (AMD EPYC).", "PBEsol points that relax a cluster, with the search for lower states (first steps chosen on PET-MAD-S v1.6.0, corrected to them), in the DFT code (107 atoms): 306 s on 32 vCPUs (AMD EPYC).", "r²SCAN+rVV10 single points of a cluster lifted off its slab, with the search for lower states, in the DFT code, 2 runs (3 atoms): 54 to 150 s each on 8 vCPUs (AMD EPYC, Intel Xeon).", "RPBE points that relax a cluster, with the search for lower states, in the DFT code (107 atoms): 327 s on 32 vCPUs (Intel Xeon).", "PBEsol points that relax a cluster, with the search for lower states, in the DFT code (107 atoms): 262 s on 32 vCPUs (AMD EPYC)."]}